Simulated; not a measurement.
{"formula": "La8Si5Bi", "space_group": "I-4", "property": "Bader charges", "method": {"name": "r²SCAN, with Bader's analysis of the density", "program": "our DFT code", "known_error": "In our tests on over 100 crystals, our DFT code's and VASP's mean charges of an element differed by 0.01 e in the median, and by about 0.3 e at most, in perchlorates, where our DFT code's match a calculation with all the electrons."}, "notes": ["A Bader charge is not an oxidation state: in a salt it's usually smaller, and in an alloy it also counts how the atoms share the space.", "Our own script averages the atoms' charges, and gives any maximum of the density on a bond between two like atoms of a non-metal or metalloid to those atoms.", "Electrons between the atoms, as in an electride, count as an atom's unless the density has a maximum there.", "The values leave out spin–orbit coupling."], "structure": {"cell": {"a": 9.452, "c": 9.412}, "sites": [["La", "8g", 0.0657, 0.3122, 0.9356], ["La", "8g", 0.0694, 0.169, 0.3126], ["Si", "2a", 0, 0, 0], ["Si", "8g", 0.1263, 0.2496, 0.6238], ["Bi", "2c", 0, 0.5, 0.25]], "relaxed_in": "r²SCAN", "starting_structure": "a guess, made by putting other elements into a known structure and scaling its cell"}, "values": {"mean_charges_e": {"La": 1.38, "Si": -1.89, "Bi": -1.58}, "mean_basin_volumes_Å3": {"La": 25.0, "Si": 35.6, "Bi": 42.0}}, "ground_state": {"method": "r²SCAN", "program": "our DFT code", "energy_above_hull_meV_per_atom": 10, "magnetic_order": "none"}, "run_times": {"this_property": ["Our DFT code, r²SCAN single point with Bader charges (14 atoms, 6×6×6 k-mesh): 19 s on 16 vCPUs (AMD EPYC)."]}}